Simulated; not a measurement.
{"series": "Wet etching by HO₂⁻, as an oxidant, with 3 further water molecules: M(OH) with three M′H₃ groups, one of which leaves", "what_changes": "the elements M and M′", "about": "These values are gathered from the members' own records, and the series may have further members that aren't given here. A pair of members is compared in the methods that have both. The methods disagree on it if two put it in opposite orders, each by more than any stated margin, and it's otherwise too close to tell if one is within that margin. Signs are counted likewise. A percentage is null where the mean size is within the margin. Agreement between methods doesn't show that they're right.", "quantities": [{"quantity": "the free-energy barrier at 25 °C, in kJ/mol, as the largest rise from the separate reactants, their complex or an intermediate", "methods_and_checks": ["Each cluster is a free molecule, whose name gives the bond that breaks after a dash, or as atoms 1 and 2 of its SMILES, and one step's rate isn't a film's etch rate. The functionals' values are def2-TZVPD single points by PySCF 2.15.1, in SMD water unless another continuum is named, on B3LYP-D4's structures, which a learned potential proposed, and with B3LYP-D4's vibrations. Any CCSD(T) is Psi4 1.11's DLPNO, with MP2's correction to the basis limit and ωB97M-V's solvation. The separate reactants are the cluster alone, and the etchant with its waters, each at 1 mol/L but for water, which is pure. Every method's barrier is along the path whose top is the lowest found by ωB97M-V, though it may start from a minimum beside that path, and every method's highest free energy is on that same path, which needn't be the lowest by the other methods. These calculations missed their check against measurements. ωB97M-V's barriers are 13 kJ/mol (17%) off on average for molecules in water, and order 49 of 53 clearly different pairs rightly, but its differences are about as far off as the measured ones are large. Against films' etch rates it's 27 kJ/mol (30%) off for Si, Ge and their compounds, and 44 (54%) too low for metals' oxides. It orders only 24 of 35 clear pairs of films rightly, and wrongly makes nitride faster than silica in dilute HF, and Ge slower than Si in H₂O₂.", "In our oxidations by peroxides, ωB97M-V is on average 14 kJ/mol (about 12% of the barrier) above CCSD(T) at 100 highest saddles whose O–O is over 1.7 Å, by up to 49, but on average level with it at 292 shorter ones. So a barrier with a long O–O is probably too high, and its choice between two mechanisms with unlike O–O lengths is unreliable.", "The products' complex is the lowest oxidised form that was found, which may lie further steps beyond the last saddle."], "members": [{"member": "Si(SiH₃)₂(OH)–SiH₃", "note": "Oxidation in several steps.", "ωB97M-V": 30.6, "PBE0-D3(BJ)": 41.8, "r²SCAN-D4": 37.4, "LC-ωPBE-D3(BJ)": 54.2, "CCSD(T)": 37.2, "ωB97M-V in C-PCM": 30.5}, {"member": "Si(GeH₃)₂(OH)–GeH₃", "note": "Oxidation in several steps.", "ωB97M-V": 36.9, "PBE0-D3(BJ)": 47.4, "r²SCAN-D4": 42.4, "LC-ωPBE-D3(BJ)": 57.9, "ωB97M-V in C-PCM": 34.1}, {"member": "Ge(SiH₃)₂(OH)–SiH₃", "note": "Oxidation in several steps.", "ωB97M-V": 43.8, "r²SCAN-D4": 33.3, "ωB97M-V in C-PCM": 40.7}, {"member": "Ge(GeH₃)₂(OH)–GeH₃", "note": "Oxidation in one step.", "ωB97M-V": 93.6, "PBE0-D3(BJ)": 82.2, "r²SCAN-D4": 49.2, "LC-ωPBE-D3(BJ)": 121.4, "ωB97M-V in C-PCM": 78.9}]}, {"quantity": "the path's highest free energy above the separate reactants at 25 °C, in kJ/mol", "methods_and_checks": ["Each cluster is a free molecule, whose name gives the bond that breaks after a dash, or as atoms 1 and 2 of its SMILES, and one step's rate isn't a film's etch rate. The functionals' values are def2-TZVPD single points by PySCF 2.15.1, in SMD water unless another continuum is named, on B3LYP-D4's structures, which a learned potential proposed, and with B3LYP-D4's vibrations. Any CCSD(T) is Psi4 1.11's DLPNO, with MP2's correction to the basis limit and ωB97M-V's solvation. The separate reactants are the cluster alone, and the etchant with its waters, each at 1 mol/L but for water, which is pure. Every method's barrier is along the path whose top is the lowest found by ωB97M-V, though it may start from a minimum beside that path, and every method's highest free energy is on that same path, which needn't be the lowest by the other methods. These calculations missed their check against measurements. ωB97M-V's barriers are 13 kJ/mol (17%) off on average for molecules in water, and order 49 of 53 clearly different pairs rightly, but its differences are about as far off as the measured ones are large. Against films' etch rates it's 27 kJ/mol (30%) off for Si, Ge and their compounds, and 44 (54%) too low for metals' oxides. It orders only 24 of 35 clear pairs of films rightly, and wrongly makes nitride faster than silica in dilute HF, and Ge slower than Si in H₂O₂.", "In our oxidations by peroxides, ωB97M-V is on average 14 kJ/mol (about 12% of the barrier) above CCSD(T) at 100 highest saddles whose O–O is over 1.7 Å, by up to 49, but on average level with it at 292 shorter ones. So a barrier with a long O–O is probably too high, and its choice between two mechanisms with unlike O–O lengths is unreliable.", "The products' complex is the lowest oxidised form that was found, which may lie further steps beyond the last saddle."], "members": [{"member": "Si(SiH₃)₂(OH)–SiH₃", "ωB97M-V": 29.7, "PBE0-D3(BJ)": 35.8, "r²SCAN-D4": 28.7, "LC-ωPBE-D3(BJ)": 54.2, "CCSD(T)": 35.8, "ωB97M-V in C-PCM": 24.6}, {"member": "Si(GeH₃)₂(OH)–GeH₃", "ωB97M-V": 35.1, "PBE0-D3(BJ)": 41.0, "r²SCAN-D4": 33.3, "LC-ωPBE-D3(BJ)": 57.9, "ωB97M-V in C-PCM": 26.4}, {"member": "Ge(SiH₃)₂(OH)–SiH₃", "ωB97M-V": 43.8, "r²SCAN-D4": 33.3, "ωB97M-V in C-PCM": 38.7}, {"member": "Ge(GeH₃)₂(OH)–GeH₃", "ωB97M-V": 93.6, "PBE0-D3(BJ)": 82.2, "r²SCAN-D4": 49.2, "LC-ωPBE-D3(BJ)": 121.4, "ωB97M-V in C-PCM": 78.9}]}]}